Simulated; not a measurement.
{"formula": "PmAsO4", "space_group": "I4_1/amd", "property": "effective masses", "method": {"name": "r²SCAN without spin–orbit coupling or phonons, as the bare bands' conductivity masses, averaged over each edge's carriers at 300 K", "program": "Our DFT code and BoltzTraP2 26.3.1"}, "notes": ["A carrier's mass is the harmonic mean over directions.", "The distance to the next band is the least at one k-point, among the states within 0.1 eV of the edge.", "Real 4f levels, which are left out, can lie within the gap, and then take the place of a band edge.", "The remaining notes are on the crystal's structure and ground state.", "Pm is calculated as trivalent, with its 4f electrons held in the core, so their moment and levels are left out. Its PAW file is pslibrary's, regenerated with an added f projector that was set by agreement with VASP.", "The gap in r²SCAN is usually too narrow, but the 4f levels that are left out, above all Pr's and Tb's, can really lie inside a wide gap, and make the real one narrower still."], "caution": "Some of these results are doubtful; see the notes after them.", "values": {"electron_mass_mₑ": 0.48, "electron_masses_by_direction_mₑ": {"in the ab plane": 0.48, "along c": 0.49}, "electron_density_of_states_mass_mₑ": 0.47, "effective_density_of_conduction_states_at_300_K_per_cm3": 8.2e+18, "conduction_bottom_at": "Γ", "distance_to_the_next_conduction_band_eV": 1.73, "hole_mass_mₑ": 3.0, "hole_masses_by_direction_mₑ": {"in the ab plane": 2.5, "along c": 5.6}, "hole_density_of_states_mass_mₑ": 7.8, "effective_density_of_valence_states_at_300_K_per_cm3": 5.5e+20, "valence_top_at": "Γ", "distance_to_the_next_valence_band_eV": 0.0}, "structure": {"origin_choice": 2, "cell": {"a": 7.247, "c": 6.421}, "sites": [["Pm", "4a", 0, 0.75, 0.125], ["As", "4b", 0, 0.25, 0.375], ["O", "16h", 0, 0.0713, 0.2061]], "relaxed_in": "r²SCAN", "starting_structure": "a guess, made by putting other elements into another crystal's structure, and relaxing or resizing it with learned potentials"}, "ground_state": {"method": "r²SCAN", "program": "our DFT code", "energy_above_hull_meV_per_atom": 0, "magnetic_order_without_4f_moments": "none"}, "notes_on_the_results": {"on_the_method": {"known_error": "We have no test on bands as narrow as its holes', whose masses depend strongly on the functional, and whose real carriers often hop as small polarons."}}, "run_times": {"this_property": ["Our DFT code, r²SCAN single point with band energies, 3 runs (12 atoms, 4×4×4 k-mesh): from 7 s (bands at 1 k-point) to 13 s (bands at 62 k-points) on 4 vCPUs (Intel Xeon), summing to 31 s.", "Our DFT code, r²SCAN single point with band energies, 4 runs (12 atoms, 4×4×4 k-mesh): from 11 s to 18 s (both of those: bands at 320 k-points) on 16 vCPUs (Intel Xeon), summing to 57 s.", "BoltzTraP2, band interpolation and Boltzmann transport (12 atoms, 8 bands, 556 irreducible k-points): 21 s on 4 vCPUs (AMD EPYC).", "Together these used 19 vCPU-minutes."]}}